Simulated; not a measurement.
{"material": "P-4m2 HgCdTe₂(001) [zincblende (100)] on R-3m Ba₂PCl(10-14)", "family": "junctions of semiconductors and insulators", "design": {"substrate": "Ba2PCl", "film": "HgCdTe2", "fit": 1}, "method": "One abrupt interface between two stoichiometric slabs in vacuum, at 0 K, with the film strained to the substrate. Indices are on the axes of each space group's standard setting. Each crystal was relaxed beforehand in r²SCAN+rVV10 in VASP. The learned potential PET-MAD ranked its faces and endings, and with D3 chose the arrangement, and but for magnetic metals and some other magnets set the film's thinning and inner displacements and each slab's far face, which DFT holds as they are. r²SCAN+rVV10 in our DFT code (PAW, 480 eV, dipole correction) relaxed up to 6 Å on each side of the interface, and the same atoms of each slab alone, for up to three pairs of endings. The values are those of the pair with the highest work of separation less the cost of its two cuts, which is the potential's less what the bare slabs gain in DFT. Band edges are those of the unstrained bulk crystals in HSE06, plus any spin–orbit shift from r²SCAN in VASP, lined up by the atoms' potentials in each slab's middle, and followed to the interface along any field there.", "check_against_measurements": {"summary": "The valence offsets were compared with published measurements on 103 pairs, whatever face was measured, and the conduction offsets on 40, many of them derived from measured gaps. They were 0.91 and 0.93 eV off (root mean square). Half of the valence offsets were within 0.38 eV, but 19 missed by over 1 eV, and the worst by 3.9 eV. Sorted afterwards, those with a face that is said to be made neutral by a partly filled plane, or with a warning of a field, did no better than predicting no change, and those with a gap of over 6 eV were about 1.2 eV off. The work and the dipole are unchecked. About a fifth of the library was added after this comparison: most of its magnets, ordered alloys and semimetals, every crystal of over 24 atoms, and those with Pr, Nd or a noble gas.", "properties": {"valence offset": {"bar": "missed, with a mean error in a change of 0.92 eV, against a bar of 0.35 and 1.76 for predicting no change", "least_change_taken_as_resolved": "0.95 eV"}, "conduction offset": {"bar": "missed, with a mean error in a change of 0.70 eV, against a bar of 0.35 and 1.42 for predicting no change", "least_change_taken_as_resolved": "0.95 eV"}}}, "warnings": ["Spin–orbit coupling may close or invert HgCdTe₂'s gap, which these edges don't allow for, so they may be out by a few tenths of an eV.", "Under this face, HgCdTe₂'s ordered cell has planes with unlike shares of Hg and Cd, where a random alloy's are alike. So its bare levels and the values belong to this ordering and ending, and needn't be the alloy's.", "HgCdTe₂ is a small ordered cell, which stands for a crystal whose mixed atoms are usually disordered. Its gap and band edges may differ from a random one's by a few tenths of an eV.", "Nothing tests how far the two crystals would react in time, or whether this interface could be grown. Other faces, endings or oxygen contents can give very different values."], "caution": "Some of these results are doubtful; see the notes after them.", "substrate": {"formula": "Ba2PCl", "space_group": "R-3m", "lattice_lengths_A": [4.645, 4.645, 22.327], "face": "(10-14)", "cells_in_the_ending": 1, "outer_planes_before_relaxing": "Ba₂PCl, Ba₂PCl at 3.4 Å", "on_the_relaxed_bare_face": "each element's outermost atom lies at a depth of 0.0 Å for Ba, 0.1 Å for Cl and 0.1 Å for P", "hse06_gap_eV": 1.82, "r2scan_rvv10_gap_without_spin_orbit_coupling_eV": 1.33, "spin_orbit_coupling_included": true, "bare_ionisation_energy_eV": 3.66, "bare_electron_affinity_eV": 1.84}, "film": {"formula": "HgCdTe2", "space_group": "P-4m2", "lattice_lengths_A": [4.609, 4.609, 6.555], "face": "(001)", "cells_in_the_ending": 2, "outer_planes_before_relaxing": "Hg, Te₂ at 1.6 Å", "on_the_relaxed_bare_face": "each element's outermost atom lies at a depth of 0.0 Å for Hg, 0.1 Å for Te and 1.8 Å for Cd", "note": "The lattice lengths are the unstrained crystal's, and the bare levels the strained film's.", "hse06_gap_eV": 0.43, "r2scan_rvv10_gap_without_spin_orbit_coupling_eV": 0.29, "spin_orbit_coupling_included": true, "bare_ionisation_energy_eV": 5.05, "bare_electron_affinity_eV": 4.62}, "fit": "4 cells of HgCdTe₂(001) on 2 of Ba₂PCl(10-14), with [010] along [20-2-1], in 85.2 Å² and 120 atoms; the film is strained by +0.8% and −0.5% in the plane and −0.2% along its normal", "values": {"valence_offset_eV": -0.26, "conduction_offset_eV": -1.64, "work_of_separation_J_per_m2": 0.62, "shortest_distance_across_A": 2.46, "interface_dipole_eV": 1.13, "alignment": "staggered (type II), with the lower conduction edge in HgCdTe₂ and the higher valence edge in Ba₂PCl"}, "standard_errors": {"valence_offset_eV": 0.2, "conduction_offset_eV": 0.2, "interface_dipole_eV": 0.2}, "definitions": {"valence_offset_eV": "The film's valence edge less the substrate's.", "conduction_offset_eV": "The film's conduction edge less the substrate's.", "work_of_separation_J_per_m2": "The energy to part the interface into two relaxed slabs, with the film still strained.", "shortest_distance_across_A": "The shortest distance between an atom of the substrate and one of the film.", "interface_dipole_eV": "How far joining raises the film's levels against the substrate's, from where a common vacuum level puts them.", "standard_errors": "Rough allowances for tied endings, a field in a slab, charge in r²SCAN's bands or a semimetal's gap on the k-mesh. They aren't statistical, and leave out the method's own error."}, "search": ["the learned potential PET-MAD, with D3's dispersion, relaxed 32 placings, and has a work of separation of 0.63 J/m² for this one", "Ba₂PCl ends, before relaxing and in one cell of its face, in Ba₂PCl, Ba₂PCl at 3.4 Å", "HgCdTe₂(001) is made neutral by a partly filled outer plane, and ends, before relaxing and in 2 cells of its face, in Hg, Te₂ at 1.6 Å", "HgCdTe₂'s indices are on its ordered cell's axes, and its (001) is the (100) face of its parent zincblende"], "other_endings": [], "bonding": "shortest distance across 2.46 Å (Hg–P, the film's atom first); contacts within 1.17 times their covalent radii and 0.7 Å of both atoms' shortest: Hg–P 1.2 per nm² at 2.46 Å, Te–Ba 4.7 per nm² at 3.56–3.72 Å", "structure": {"cell_A": [[0.0, 9.173, 0.0], [-9.289, 0.0, 0.0], [0.0, 0.0, 60.48]], "symbols": "Ba P Cl Ba Ba P Cl Ba Ba P Cl Ba Ba P Cl Ba Ba P Cl Ba Ba P Cl Ba Ba P Cl Ba Ba P Cl Ba Ba P Cl Ba Ba P Cl Ba Ba P Cl Ba Ba P Cl Ba Ba P Cl Ba Ba P Cl Ba Hg Te Te Cd Cd Te Te Hg Hg Te Te Cd Cd Te Te Hg Hg Te Te Cd Cd Te Te Hg Hg Te Te Cd Cd Te Te Hg Hg Te Te Cd Cd Te Te Hg Hg Te Te Cd Cd Te Te Hg Hg Te Te Cd Cd Te Te Hg Hg Te Te Cd Cd Te Te Hg", "substrate_atoms": 56, "positions_from_the_learned_potential_A": [[-2.32, 2.25, 7.11], [-4.65, 4.26, 7.23], [-4.64, 8.94, 7.21], [-2.33, 6.43, 7.29], [-4.65, 4.47, 10.33], [-2.32, 6.61, 10.41], [-2.32, 2.02, 10.37], [-9.29, 8.75, 10.52], [-2.32, 6.79, 13.59], [-4.64, 8.94, 13.69], [-4.64, 4.35, 13.69], [-2.32, 1.92, 13.79], [-4.64, 9.14, 16.85], [-2.32, 2.12, 16.96], [-2.32, 6.71, 16.96], [-0.0, 4.27, 17.06], [-2.32, 2.32, 20.12], [-4.64, 4.47, 20.22], [-4.64, 9.06, 20.22], [-2.32, 6.62, 20.32], [-4.63, 4.68, 23.38], [-2.32, 6.83, 23.49], [-2.31, 2.21, 23.52], [-9.28, 8.92, 23.59], [-2.37, 6.94, 26.73], [-4.68, 9.16, 26.64], [-4.61, 4.46, 26.62], [-2.37, 2.02, 26.97], [-6.97, 2.25, 7.11], [-0.0, 4.26, 7.23], [-9.28, 8.94, 7.21], [-6.97, 6.43, 7.29], [-0.0, 4.47, 10.33], [-6.97, 6.61, 10.41], [-6.97, 2.02, 10.37], [-4.64, 8.75, 10.52], [-6.97, 6.79, 13.59], [-9.29, 8.94, 13.69], [-9.29, 4.35, 13.69], [-6.97, 1.92, 13.79], [-9.29, 9.14, 16.85], [-6.97, 2.12, 16.96], [-6.97, 6.71, 16.96], [-4.64, 4.27, 17.06], [-6.97, 2.32, 20.12], [-9.29, 4.47, 20.22], [-9.29, 9.06, 20.22], [-6.97, 6.62, 20.32], [-0.01, 4.67, 23.4], [-6.97, 6.8, 23.48], [-6.98, 2.23, 23.51], [-4.65, 8.96, 23.59], [-6.87, 6.9, 26.7], [-9.26, 9.13, 26.65], [-0.09, 4.4, 26.55], [-6.87, 2.12, 26.91], [-8.03, 4.5, 53.37], [-1.37, 4.51, 53.25], [-5.39, 4.5, 53.26], [-5.7, 2.21, 51.54], [-1.06, 2.21, 51.55], [-3.38, 2.2, 49.93], [-3.38, 6.81, 49.93], [-8.03, 4.5, 48.27], [-3.38, 4.5, 48.27], [-1.06, 4.5, 46.65], [-5.7, 4.5, 46.65], [-5.7, 2.2, 45.0], [-1.06, 2.2, 45.0], [-3.38, 2.21, 43.39], [-3.38, 6.79, 43.39], [-8.03, 4.5, 41.73], [-3.38, 4.5, 41.73], [-1.06, 4.5, 40.1], [-5.7, 4.5, 40.1], [-5.7, 2.2, 38.45], [-1.06, 2.2, 38.45], [-3.38, 2.21, 36.84], [-3.38, 6.79, 36.84], [-8.03, 4.5, 35.18], [-3.38, 4.5, 35.18], [-1.07, 4.5, 33.53], [-5.7, 4.51, 33.49], [-5.89, 2.15, 31.95], [-1.0, 2.17, 31.97], [-3.41, 1.86, 30.33], [-3.41, 7.12, 30.24], [-3.41, 4.49, 30.33], [-3.38, 9.08, 53.37], [-6.02, 9.09, 53.25], [-0.75, 9.09, 53.26], [-1.06, 6.8, 51.54], [-5.7, 6.8, 51.55], [-8.02, 6.78, 49.93], [-8.02, 2.22, 49.93], [-3.38, 9.09, 48.27], [-8.03, 9.09, 48.27], [-5.7, 9.09, 46.65], [-1.06, 9.09, 46.65], [-1.06, 6.79, 45.0], [-5.7, 6.79, 45.0], [-8.03, 6.79, 43.39], [-8.03, 2.21, 43.39], [-3.38, 9.09, 41.73], [-8.03, 9.09, 41.73], [-5.7, 9.09, 40.1], [-1.06, 9.09, 40.1], [-1.06, 6.79, 38.45], [-5.7, 6.79, 38.45], [-8.03, 6.79, 36.84], [-8.03, 2.21, 36.84], [-3.38, 9.09, 35.18], [-8.03, 9.09, 35.18], [-5.72, 9.06, 33.56], [-1.05, 9.06, 33.56], [-1.02, 6.8, 31.89], [-5.88, 6.84, 31.88], [-8.08, 6.53, 30.16], [-8.08, 2.4, 30.21], [-8.64, 9.04, 29.06]], "relaxed_positions_A": [[-2.32, 2.25, 7.11], [-4.65, 4.26, 7.23], [-4.64, 8.94, 7.21], [-2.33, 6.43, 7.29], [-4.65, 4.47, 10.33], [-2.32, 6.61, 10.41], [-2.32, 2.02, 10.37], [-9.29, 8.75, 10.52], [-2.32, 6.79, 13.59], [-4.64, 8.94, 13.69], [-4.64, 4.35, 13.69], [-2.32, 1.92, 13.79], [-4.64, 9.14, 16.85], [-2.32, 2.12, 16.96], [-2.32, 6.71, 16.96], [0.0, 4.27, 17.06], [-2.32, 2.32, 20.12], [-4.64, 4.47, 20.22], [-4.64, 9.06, 20.22], [-2.32, 6.62, 20.32], [-4.63, 4.66, 23.38], [-2.32, 6.83, 23.5], [-2.31, 2.21, 23.55], [-9.27, 8.93, 23.56], [-2.38, 6.96, 26.7], [-4.69, 9.2, 26.63], [-4.62, 4.47, 26.64], [-2.4, 2.07, 26.92], [-6.97, 2.25, 7.11], [-0.0, 4.26, 7.23], [-9.28, 8.94, 7.21], [-6.97, 6.43, 7.29], [-0.0, 4.47, 10.33], [-6.97, 6.61, 10.41], [-6.97, 2.02, 10.37], [-4.64, 8.75, 10.52], [-6.97, 6.79, 13.59], [-9.29, 8.94, 13.69], [-9.29, 4.35, 13.69], [-6.97, 1.92, 13.79], [-9.29, 9.14, 16.85], [-6.97, 2.12, 16.96], [-6.97, 6.71, 16.96], [-4.64, 4.27, 17.06], [-6.97, 2.32, 20.12], [-9.29, 4.47, 20.22], [-9.29, 9.06, 20.22], [-6.97, 6.62, 20.32], [-0.01, 4.65, 23.4], [-6.97, 6.8, 23.49], [-6.99, 2.23, 23.53], [-4.64, 8.97, 23.56], [-6.89, 6.92, 26.68], [-9.3, 9.16, 26.65], [-0.1, 4.44, 26.57], [-6.91, 2.15, 26.86], [-8.01, 4.49, 53.35], [-1.36, 4.5, 53.24], [-5.38, 4.5, 53.24], [-5.69, 2.21, 51.53], [-1.04, 2.2, 51.53], [-3.37, 2.19, 49.92], [-3.37, 6.8, 49.92], [-8.01, 4.5, 48.26], [-3.37, 4.5, 48.26], [-1.05, 4.49, 46.63], [-5.69, 4.49, 46.63], [-5.69, 2.2, 44.98], [-1.05, 2.2, 44.98], [-3.37, 2.2, 43.37], [-3.37, 6.79, 43.37], [-8.01, 4.5, 41.71], [-3.37, 4.5, 41.71], [-1.05, 4.49, 40.09], [-5.69, 4.49, 40.09], [-5.69, 2.2, 38.44], [-1.05, 2.2, 38.44], [-3.37, 2.2, 36.83], [-3.37, 6.79, 36.83], [-8.01, 4.5, 35.17], [-3.37, 4.5, 35.17], [-1.06, 4.51, 33.54], [-5.68, 4.52, 33.51], [-5.86, 2.15, 31.93], [-1.01, 2.18, 31.94], [-3.4, 1.85, 30.33], [-3.41, 7.16, 30.24], [-3.39, 4.51, 30.31], [-3.37, 9.08, 53.35], [-6.0, 9.09, 53.24], [-0.73, 9.08, 53.24], [-1.04, 6.79, 51.53], [-5.69, 6.79, 51.53], [-8.01, 6.78, 49.92], [-8.01, 2.21, 49.92], [-3.37, 9.08, 48.26], [-8.01, 9.08, 48.26], [-5.69, 9.08, 46.63], [-1.05, 9.08, 46.63], [-1.05, 6.79, 44.98], [-5.69, 6.79, 44.98], [-8.01, 6.79, 43.37], [-8.01, 2.2, 43.37], [-3.37, 9.08, 41.71], [-8.01, 9.08, 41.71], [-5.69, 9.08, 40.09], [-1.05, 9.08, 40.09], [-1.05, 6.79, 38.44], [-5.69, 6.79, 38.44], [-8.01, 6.79, 36.83], [-8.01, 2.2, 36.83], [-3.37, 9.08, 35.17], [-8.01, 9.08, 35.17], [-5.71, 9.07, 33.58], [-1.04, 9.07, 33.57], [-1.02, 6.82, 31.88], [-5.86, 6.85, 31.86], [-8.07, 6.55, 30.18], [-8.06, 2.41, 30.23], [-8.66, 9.06, 29.03]], "largest_force_eV_per_A": 0.036}, "notes_on_the_results": {"known_limit": "Our DFT code often warns that a k-mesh, which is shifted off Γ, lacks the crystal's symmetry. For 107 bulk crystals with that warning, the HSE06 gaps were within 0.1 eV of VASP's. Its effect on the slabs is untested. ", "warnings": ["HgCdTe₂'s bare levels, and so the dipole, are those of its partly filled plane, and may be far from a real surface's. So may the line-up, where the crystals hardly bond.", "In r²SCAN's narrower gaps the two crystals' bands overlap, so charge that passes between them may make the offsets too small.", "The joined cell has rearranged, moving an atom of Hg in HgCdTe₂ by 1.7 Å, and another search could end elsewhere.", "Alone, the slab of HgCdTe₂ has rearranged, moving an atom of Hg by 1.5 Å, much as in the joined cell. Its bare levels are that slab's, and the work is measured against it."]}, "run_times": ["structure search with the learned potential PET-MAD and D3 (120 atoms): 178 s on 16 vCPUs (AMD EPYC).", "r²SCAN+rVV10 potentials and edges of a bulk crystal in our DFT code, 2 runs (4 atoms): 4 to 6 s each on 16 vCPUs (AMD EPYC).", "HSE06 band edges of a bulk crystal in our DFT code, 2 runs (4 atoms): 8 to 13 s each on 16 vCPUs (AMD EPYC, Intel Xeon).", "r²SCAN+rVV10 relaxation of a slab in our DFT code, 3 runs (56 to 120 atoms): 60 to 366 s each on 16 vCPUs (AMD EPYC).", "r²SCAN+rVV10 single point of a slab in our DFT code, 3 runs (56 to 120 atoms): 23 to 118 s each on 16 vCPUs (AMD EPYC, Intel Xeon)."]}